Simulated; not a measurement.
{"title": "Diffusion of Nb through HfB₂, as an interstitial", "series": ["Guests in HfB₂, between the sites", "Nb in conducting borides, oxides and phosphides, between the sites"], "method": "Plane-wave PAW DFT in our DFT code, in a neutral periodic cell of the ideal crystal, of fixed size, at 0 K, with no zero-point energy or spin–orbit coupling. The learned potential PET-OMat-S 1.0 proposed starting structures, and gives none of the values. r²SCAN relaxed them with quicker settings: a 2×2×2 k-mesh, a smearing of 0.2 eV, coarser grids, larger cores for a host's late metals, and plane waves that fade out around 390 eV. r²SCAN's energies are single points at those structures, on a 5×5×5 mesh (interpolated from a coarser one) with that cutoff at 390 eV and a search for lower electronic and magnetic states, and are extrapolated from a smearing of 0.1 eV to none. PBEsol, RPBE and optB86b-vdW gave single points on the coarse mesh, with spin only where r²SCAN has moments and with those structures stretched to each one's own lattice, and take r²SCAN's correction for the mesh.", "search": "The potential found 27 forms and tried 140 paths between them. r²SCAN then made 42 relaxations, screened the saddles that could matter by single points, and made 25 climbing-image elastic bands, from bent starts. No saddle's vibrations were calculated. The search lets the guest push out a host atom that stays near, but adds no other defect to the ideal crystal. This is diffusion through the perfect lattice, while in a real film grain boundaries are often much faster.", "definitions": "The migration barrier is the highest saddle of the lowest path found on which the guest can travel without end, over the defect's lowest form. The highest saddle over the guest's own element is the solution energy plus the barrier. The guest comes from body-centred cubic Nb. A relaxation volume is by how much the defect would swell the crystal at a fixed shape (which the bulk modulus also assumes), and directions are on the conventional cell's three axes.", "known_errors": "Interstitials' barriers in compounds haven't been checked against measurements. In tests, a final mesh 1.6 times as dense moved 9 barriers by 0.01 eV on average (0.4% of their size, and 0.03 eV at most), and 21 vacancies' formation energies by 0.03 eV on average (1.4% of their size, and 0.13 eV at most). Cells of twice the size moved 14 barriers by 0.09 eV on average (3.0% of their size, and 0.39 eV at most), and 12 vacancies' formation energies by 0.07 eV on average (2.3% of their size, and 0.29 eV at most). VASP in our DFT code's place moved 7 barriers by 0.01 eV on average (0.3% of their size, and 0.02 eV at most), and 4 vacancies' formation energies by 0.01 eV on average (0.3% of their size, and 0.02 eV at most). The search can miss a lower path or form. Of 53 routes that a test searched again, twice as hard and with other potentials, 4 ended with a saddle or a resting form over 0.1 eV lower, and 2 with one that much higher, by up to 23% of the barrier. ", "host": {"name": "HfB₂", "structure": "AlB₂ type", "space_group": "P6/mmm (191)", "r²SCAN lattice constants, Å": [3.137, 3.137, 3.479], "r²SCAN bulk modulus, GPa": 258, "supercell": "192 sites, at least 12.55 Å from their images", "formation energy, eV per atom": {"r²SCAN": -1.07, "PBEsol": -1.08, "RPBE": -0.98, "optB86b-vdW": -1.04}, "r²SCAN mean Bader charges, e": {"Hf": 1.7, "B": -0.85}, "r²SCAN chemical potentials, in eV from the pure elements'": {"Hf-rich": {"Hf": 0.0, "B": -1.6}, "B-rich": {"Hf": -3.21, "B": 0.0}}}, "values": {"migration barrier, eV": {"r²SCAN": 1.75, "PBEsol": 1.5, "RPBE": 1.69, "optB86b-vdW": 1.65}, "solution energy, eV": {"r²SCAN": 14.5, "PBEsol": 14.44, "RPBE": 13.71, "optB86b-vdW": 14.09}, "highest saddle over the guest's own element, eV": {"r²SCAN": 16.25, "PBEsol": 15.94, "RPBE": 15.4, "optB86b-vdW": 15.74}, "directions": "That barrier is for travel within the (0 0 1) plane or any equivalent.", "migration barrier in all three dimensions, eV": {"r²SCAN": 1.84, "PBEsol": 1.72, "RPBE": 1.95, "optB86b-vdW": 1.81}, "with the guest never resting on a host atom's site": {"lowest such form over the lowest of all, eV": {"r²SCAN": 0.49, "PBEsol": 0.65, "RPBE": 0.4, "optB86b-vdW": 0.46}, "migration barrier from that form, eV": {"r²SCAN": 1.26, "PBEsol": 0.85, "RPBE": 1.52, "optB86b-vdW": 1.2}}, "agreement": "r²SCAN, PBEsol, RPBE and optB86b-vdW put the migration barrier from 1.50 to 1.75 eV, a spread of 14% of r²SCAN's value."}, "rates": {"about": "Each is log₁₀ of a rate in s⁻¹, as ν exp(−E/kT) with that functional's energy. ν is 5.9 THz, the frequency in a sine-shaped well of the limiting hop's r²SCAN height, length and mass. That leaves out the entropy and the number of equivalent hops, which can add two or more decades, and an error of 0.1 eV is 0.75 decades at 400 °C.", "one interstitial's passages over the highest saddle": {"100 °C": {"r²SCAN": -10.8, "PBEsol": -7.5, "RPBE": -10.1, "optB86b-vdW": -9.6}, "400 °C": {"r²SCAN": -0.3, "PBEsol": 1.6, "RPBE": 0.1, "optB86b-vdW": 0.4}, "800 °C": {"r²SCAN": 4.6, "PBEsol": 5.7, "RPBE": 4.8, "optB86b-vdW": 5.0}}}, "the lowest form, in r²SCAN": {"form": "The guest is on a site of B, 0.5 Å from its centre. Empty or shared site: B (2.8 Å from the guest). An atom of B (2.2 Å from the guest) lies off the sites, 1.51 Å from an atom of B. An atom of B (3.2 Å from the guest) lies off the sites, 1.51 Å from an atom of B.", "guest's nearest atoms' distances, Å": {"B": [1.99, 2.22, 2.23, 2.25], "Hf": [2.48, 2.57]}, "guest's moment, μB": 0.0, "relaxation volume, Å³": 33.1, "atoms around the guest (x y z from it, Å)": "B -0.15 1.88 -0.65; B 1.66 -1.46 -0.20; B -1.59 1.56 0.19; B -1.72 -1.45 -0.17; Hf 1.72 0.40 1.75; Hf -1.78 0.26 1.84; Hf 1.57 0.49 -2.08; Hf -1.67 0.49 -2.05; B 1.52 2.26 -0.24; Hf -0.04 -2.33 1.55; Hf -0.04 -2.25 -1.93; B 3.13 -0.47 -0.21; B -1.44 2.83 -0.61; B -3.27 -0.54 -0.19; B -0.03 -0.51 3.33; B 3.08 1.34 -0.21; Hf -0.07 3.09 1.49; B -3.26 1.23 -0.16"}, "the highest saddle, in r²SCAN": {"on a hop in which": "the guest moves 1.17 Å", "guest's nearest atoms' distances, Å": {"B": [1.99, 2.13, 2.34, 2.39, 2.56], "Hf": [2.07, 2.4]}, "guest's Bader charge, e": 0.4, "guest's Bader volume, Å³": 12.2, "guest's moment, μB": 0.0, "relaxation volume, Å³": 29.0, "atoms around the guest (x y z from it, Å)": "B -0.54 0.80 -1.74; Hf -0.38 -1.90 0.75; B 1.51 -0.37 -1.45; B -1.90 -0.24 -1.35; B -0.28 0.65 2.28; Hf 1.48 1.79 0.62; B 1.26 -0.28 2.21; Hf -1.95 1.65 0.54; B -0.30 2.44 -1.25; B 1.28 -2.14 -1.23; B -1.82 -0.32 2.25; B -1.87 -2.14 -1.25; Hf 2.82 -1.20 0.51; B 2.91 0.62 -1.27; Hf -0.28 -1.19 -3.00; B -0.29 -3.07 -1.30; B -0.28 2.48 2.30; B 1.30 -2.18 2.35"}, "path": {"about": "Energies here are r²SCAN's with the quicker settings, over form A, which is the lowest with the final ones. These hops can be repeated without end, and each round advances the guest by 1.57 Å along [1 1 0] on average.", "forms": {"A": {"energy, eV": 0.0, "form": "The guest is on a site of B, 0.5 Å from its centre. Empty or shared site: B (2.8 Å from the guest). An atom of B (2.2 Å from the guest) lies off the sites, 1.51 Å from an atom of B. An atom of B (3.2 Å from the guest) lies off the sites, 1.51 Å from an atom of B."}, "B": {"energy, eV": 0.92, "form": "The guest lies off the sites, 1.28 Å from the nearest."}, "C": {"energy, eV": 1.21, "form": "The guest lies off the sites, 1.08 Å from the nearest. Empty or shared site: Hf (1.1 Å from the guest). An atom of Hf lies off the sites, 2.04 Å from the guest."}}, "hops": [{"from": "B", "to": "C", "in which": "the guest moves 1.17 Å", "top, eV": 1.79}, {"from": "C", "to": "B", "in which": "the guest moves 1.17 Å", "top, eV": 1.79}]}, "run_times": ["r²SCAN relaxation of the perfect supercell, in our DFT code (192 atoms): 156 s on 16 vCPUs (AMD EPYC).", "r²SCAN single points at the full cutoff, on the fine mesh with a search for lower electronic states, and on the coarse mesh, in our DFT code (192 atoms): 618 s on 32 vCPUs (AMD EPYC).", "single points in PBEsol, RPBE, optB86b-vdW, in our DFT code (192 atoms): 311 s on 8 vCPUs (AMD EPYC).", "relaxations of a reference crystal or molecule in each functional, in our DFT code, 8 runs (1 to 36 atoms): 5 to 49 s each on 8 vCPUs (AMD EPYC).", "a search for forms and paths with the learned potential PET-OMat-S 1.0, which only proposes structures (193 atoms): 4,446 s on 8 vCPUs (AMD EPYC).", "a stretch of the search for the lowest path, which is many r²SCAN relaxations and elastic bands, in our DFT code (193 atoms): 1,530 s on one H100.", "r²SCAN single points at the full cutoff, on the fine mesh with a search for lower electronic states, and on the coarse mesh, in our DFT code, 5 runs (193 atoms): 41 to 50 s each on one H100.", "single points in PBEsol, RPBE, optB86b-vdW, in our DFT code (193 atoms): 39 s on one H100."]}